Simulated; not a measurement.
{"formula": "K2VP2S7", "space_group": "C2/m", "property": "magnetic ground state among collinear orders", "method": {"name": "r²SCAN+rVV10", "program": "dft", "known_error": "On insulators without a U in our tests, it told rightly whether a magnet has a net moment or is an antiferromagnet in 124 of 135, missed measured ordered moments by 0.4 μB on average, and gave an order to 9 of 22 that really have none. Its competing phases and elements may have used any of our builds. Put on one zero, their energies agreed within 0.13 meV per atom in nine of ten, but about one magnetic run in fifty ended in another state."}, "notes": ["The moments are spins alone, and a site's is that within a sphere whose radius is about 0.4 of its atom's shortest bond.", "Without a U, the gap in r²SCAN+rVV10 of a compound with moments on an open d shell can be several times too narrow."], "caution": "Some of these results are doubtful; see the notes after them.", "structure": {"cell": {"a": 14.213, "b": 10.305, "c": 8.476, "beta": 110.06}, "sites": [["K", "8j", 0.17, 0.219, 0.6645], ["V", "4g", 0, 0.3192, 0], ["P", "4i", 0.0594, 0, 0.9411], ["P", "4i", 0.3923, 0, 0.6859], ["S", "4i", 0.0046, 0, 0.6925], ["S", "4i", 0.2673, 0, 0.4865], ["S", "4i", 0.3704, 0, 0.9195], ["S", "8j", 0.0286, 0.3316, 0.2971], ["S", "8j", 0.1372, 0.1664, 0.0375]], "relaxed_in": "r²SCAN+rVV10", "starting_structure": "a guess, made by putting other elements into another crystal's structure, and relaxing or resizing it with learned potentials"}, "values": {"magnetic_order": "antiferromagnetic", "kind_of_order_is_decided_in_this_method": true, "net_moment_μB_per_formula_unit": 0.0, "site_moments_μB": {"V": [1.69, -1.69]}, "list_of_orders": [{"order": "spins opposed in all of the V–V pairs at 3.76 Å, all at 6.57 Å, none at 7.23 Å and all at 8.48 Å", "energy_meV_per_magnetic_atom": -9.6}, {"order": "the ground state's order (spins opposed in all of the V–V pairs at 3.76 Å, all at 6.57 Å, all at 7.23 Å and none at 8.48 Å)", "energy_meV_per_magnetic_atom": -9.5}, {"order": "spins opposed in all of the V–V pairs at 3.76 Å, all at 6.57 Å, all at 7.23 Å and all at 8.48 Å", "energy_meV_per_magnetic_atom": -9.3}, {"order": "spins opposed in all of the V–V pairs at 3.76 Å, all at 6.57 Å, none at 7.23 Å and none at 8.48 Å", "energy_meV_per_magnetic_atom": -9.3}, {"order": "parallel spins", "energy_meV_per_magnetic_atom": 0}]}, "ground_state": {"method": "r²SCAN+rVV10", "program": "dft", "energy_above_hull_meV_per_atom": 0}, "notes_on_the_results": {"notes": ["By their coarse meshes of k-points, the list's energies can be several meV off.", "Spins are opposed in all of the V–V pairs at 3.73 Å. The spins form alternating (110) layers, 3.0 to 5.2 Å apart.", "This is the lowest state found from 13 collinear starts. The list's distances and energies, per V, are from rougher runs with fewer k-points, on the structure relaxed from parallel spins. With the two compared states relaxed and with the full k-points, this state lies 11.5 meV per V below parallel spins. The order that is lowest in the list has no final run to set against this one, so the pattern of the opposed spins is in doubt. The list leaves out further states, from −5.5 up."]}}